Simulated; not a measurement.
{"formula": "K3NiH5", "space_group": "P4/mbm", "property": "effective masses", "method": {"name": "r²SCAN without spin–orbit coupling or phonons, as the bare bands' conductivity masses, averaged over each edge's carriers at 300 K", "program": "The DFT code and BoltzTraP2 26.3.1"}, "notes": ["A carrier's mass is the harmonic mean over directions.", "The distance to the next band is the least at one k-point, among the states within 0.1 eV of the edge.", "Coordinates of k are in the reciprocal axes of the conventional cell.", "The remaining notes are on the crystal's structure and ground state.", "The gap in r²SCAN is typically 20 to 30% too narrow, by our tests."], "caution": "Some of these results are doubtful; see the notes after them.", "structure": {"cell": {"a": 7.233, "c": 5.64}, "sites": [["K", "2a", 0, 0, 0], ["K", "4h", 0.1823, 0.6823, 0.5], ["Ni", "2d", 0, 0.5, 0], ["H", "2b", 0, 0, 0.5], ["H", "8k", 0.3937, 0.8937, 0.1895]], "relaxed_in": "r²SCAN", "starting_structure": "a guess, made by putting other elements into another crystal's structure, and relaxing or resizing it with learned potentials"}, "values": {"electron_mass_mₑ": 1.4, "electron_masses_by_direction_mₑ": {"in the ab plane": 1.5, "along c": 1.2}, "electron_density_of_states_mass_mₑ": 2.2, "effective_density_of_conduction_states_at_300_K_per_cm3": 8.1e+19, "conduction_bottom_at": "Z", "distance_to_the_next_conduction_band_eV": 0.0, "hole_mass_mₑ": 29, "hole_masses_by_direction_mₑ": {"in the ab plane": 30, "along c": 26}, "hole_density_of_states_mass_mₑ": 28, "effective_density_of_valence_states_at_300_K_per_cm3": 3.7e+21, "valence_top_at": "near k = (0.33, 0.33, 0.47)", "distance_to_the_next_valence_band_eV": 0.0}, "ground_state": {"method": "r²SCAN", "program": "dft", "energy_above_hull_meV_per_atom": 9, "magnetic_order": "none"}, "notes_on_the_results": {"notes": ["Two bands meet at the conduction bottom, to within 5 meV.", "HSE06 puts the conduction bottom near k = (0.29, 0.29, 0), so the electrons' masses may differ from these.", "HSE06 puts the valence top at Z, so the holes' masses may differ from these."], "on_the_method": {"known_error": "We have no test on bands as narrow as its holes', whose masses depend strongly on the functional, and whose real carriers often hop as small polarons."}}, "run_times": {"this_property": ["r²SCAN single point with band energies, 2 runs (18 atoms, 36 k-points): 7 s (bands at 1 k-point) and 9 s (bands at 27 k-points) on 4 vCPUs (AMD EPYC).", "r²SCAN single point with band energies, 4 runs (18 atoms, 36 k-points): from 5 s (bands at 198 k-points) to 20 s (bands at 320 k-points) on 16 vCPUs, summing to 40 s.", "BoltzTraP2, band interpolation and Boltzmann transport (18 atoms, 8 bands, 337 irreducible k-points): 5 s on 4 vCPUs (Intel Xeon).", "Together these used 12 vCPU-minutes."]}}